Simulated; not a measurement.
{"material": "I-42d MgGeP₂(100) on I4₁/amd TiO₂(112)", "family": "junctions of semiconductors and insulators", "design": {"substrate": "TiO2 I4_1/amd", "film": "MgGeP2", "fit": 1}, "method": "One abrupt interface between two stoichiometric slabs in vacuum, at 0 K, with the film strained to the substrate. Indices are on the axes of each space group's standard setting. Each crystal was relaxed beforehand in r²SCAN+rVV10 in VASP. The learned potential PET-MAD ranked its faces and endings, and with D3 chose the arrangement, and but for magnetic metals and some other magnets set the film's thinning and inner displacements and each slab's far face, which DFT holds as they are. r²SCAN+rVV10 in our DFT code (PAW, 480 eV, dipole correction) relaxed up to 6 Å on each side of the interface, and the same atoms of each slab alone, for up to three pairs of endings. The values are those of the pair with the highest work of separation less the cost of its two cuts, which is the potential's less what the bare slabs gain in DFT. Band edges are those of the unstrained bulk crystals in HSE06, plus any spin–orbit shift from r²SCAN in VASP, lined up by the atoms' potentials in each slab's middle, and followed to the interface along any field there.", "check_against_measurements": {"summary": "The valence offsets were compared with published measurements on 103 pairs, whatever face was measured, and the conduction offsets on 40, many of them derived from measured gaps. They were 0.91 and 0.93 eV off (root mean square). Half of the valence offsets were within 0.38 eV, but 19 missed by over 1 eV, and the worst by 3.9 eV. Sorted afterwards, those with a face that is said to be made neutral by a partly filled plane, or with a warning of a field, did no better than predicting no change, and those with a gap of over 6 eV were about 1.2 eV off. The work and the dipole are unchecked. About a fifth of the library was added after this comparison: most of its magnets, ordered alloys and semimetals, every crystal of over 24 atoms, and those with Pr, Nd or a noble gas.", "properties": {"valence offset": {"bar": "missed, with a mean error in a change of 0.92 eV, against a bar of 0.35 and 1.76 for predicting no change", "least_change_taken_as_resolved": "0.95 eV"}, "conduction offset": {"bar": "missed, with a mean error in a change of 0.70 eV, against a bar of 0.35 and 1.42 for predicting no change", "least_change_taken_as_resolved": "0.95 eV"}}}, "warnings": ["Nothing tests how far the two crystals would react in time, or whether this interface could be grown. Other faces, endings or oxygen contents can give very different values."], "caution": "Some of these results are doubtful; see the notes after them.", "substrate": {"formula": "TiO2", "space_group": "I4_1/amd", "lattice_lengths_A": [3.785, 3.785, 9.516], "face": "(112)", "cells_in_the_ending": 1, "outer_planes_before_relaxing": "O₂, Ti₂ at 1.0 Å, O₂ at 1.9 Å, O₂ at 2.3 Å", "on_the_relaxed_bare_face": "each element's outermost atom lies at a depth of 0.0 Å for O and 1.0 Å for Ti", "hse06_gap_eV": 3.59, "r2scan_rvv10_gap_without_spin_orbit_coupling_eV": 2.48, "spin_orbit_coupling_included": false, "bare_ionisation_energy_eV": 8.76, "bare_electron_affinity_eV": 5.17}, "film": {"formula": "MgGeP2", "space_group": "I-42d", "lattice_lengths_A": [5.746, 5.746, 10.588], "face": "(100)", "cells_in_the_ending": 1, "outer_planes_before_relaxing": "P₂, Mg₂Ge₂ at 1.4 Å, P₃ at 2.8 Å (the cut goes through a plane of P₄, and leaves it partly filled, with P₂)", "on_the_relaxed_bare_face": "each element's outermost atom lies at a depth of 0.0 Å for P, 1.5 Å for Ge and 1.6 Å for Mg", "note": "The lattice lengths are the unstrained crystal's, and the bare levels the strained film's.", "hse06_gap_eV": 2.09, "r2scan_rvv10_gap_without_spin_orbit_coupling_eV": 1.67, "spin_orbit_coupling_included": true, "bare_ionisation_energy_eV": 5.67, "bare_electron_affinity_eV": 3.59}, "fit": "1 cell of MgGeP₂(100) on 2 of TiO₂(112), with [010] along [11-1], in 58.5 Å² and 152 atoms; the film is strained by +1.1% and −5.0% in the plane and +2.0% along its normal", "values": {"valence_offset_eV": 2.88, "conduction_offset_eV": 1.37, "work_of_separation_J_per_m2": 0.96, "shortest_distance_across_A": 1.95, "interface_dipole_eV": -0.21, "alignment": "staggered (type II), with the lower conduction edge in TiO₂ and the higher valence edge in MgGeP₂"}, "standard_errors": {}, "definitions": {"valence_offset_eV": "The film's valence edge less the substrate's.", "conduction_offset_eV": "The film's conduction edge less the substrate's.", "work_of_separation_J_per_m2": "The energy to part the interface into two relaxed slabs, with the film still strained.", "shortest_distance_across_A": "The shortest distance between an atom of the substrate and one of the film.", "interface_dipole_eV": "How far joining raises the film's levels against the substrate's, from where a common vacuum level puts them."}, "search": ["the learned potential PET-MAD, with D3's dispersion, relaxed 32 placings of 2 pairs of endings, and has a work of separation of 1.02 J/m² for this one", "TiO₂ ends, before relaxing and in one cell of its face, in O₂, Ti₂ at 1.0 Å, O₂ at 1.9 Å, O₂ at 2.3 Å", "MgGeP₂ ends, before relaxing and in one cell of its face, in P₂, Mg₂Ge₂ at 1.4 Å, P₃ at 2.8 Å (the cut goes through a plane of P₄, and leaves it partly filled, with P₂)"], "other_endings": ["in the same DFT with MgGeP₂ ending in P₂, Mg₂Ge₂ at 1.6 Å, P₃ at 3.0 Å (the cut goes through a plane of P₃, and leaves it partly filled, with P₂), which ranks 0.38 J/m² behind: valence offset +3.15 eV, conduction offset +1.64 eV, dipole +0.34 eV and work of separation 0.75 J/m², with a bare ionisation energy of 5.96 eV for MgGeP₂ and P–O nearest across (its joined cell's furthest atom, of P, moved 1.38 Å; less sure, for a field in a slab, charge in r²SCAN's own bands, states deep in a bare slab's gap, a rearranged joined cell and a rearranged bare slab)"], "bonding": "shortest distance across 1.95 Å (Mg–O, the film's atom first); contacts within 1.17 times their covalent radii and 0.7 Å of both atoms' shortest: Mg–O 3.4 per nm² at 1.95–2.02 Å, P–Ti 3.4 per nm² at 2.47–2.78 Å", "structure": {"cell_A": [[0.0, 5.459, 0.0], [-10.706, 0.0, 0.0], [0.0, 0.0, 53.76]], "symbols": "O O Ti Ti O O O O Ti Ti O O O O Ti Ti O O O O Ti Ti O O O O Ti Ti O O O O Ti Ti O O O O Ti Ti O O O O Ti Ti O O O O Ti Ti O O O O Ti Ti O O O O Ti Ti O O O O Ti Ti O O O O Ti Ti O O O O Ti Ti O O O O Ti Ti O O O O Ti Ti O O P P Mg Mg Ge Ge P P P P Mg Mg Ge Ge P P P P Mg Mg Ge Ge P P P P Mg Mg Ge Ge P P P P Mg Mg Ge Ge P P P P Mg Mg Ge Ge P P P P Mg Mg Ge Ge P P", "substrate_atoms": 96, "positions_from_the_learned_potential_A": [[-1.26, 4.95, 7.19], [-0.08, 2.22, 7.19], [-1.13, 1.0, 8.18], [-0.22, 3.73, 8.18], [-10.64, 0.15, 9.17], [-1.41, 2.88, 9.17], [-4.02, 3.52, 9.44], [-2.67, 0.79, 9.43], [-3.93, 5.18, 10.46], [-2.76, 2.45, 10.46], [-2.67, 4.19, 11.43], [-4.03, 1.46, 11.43], [-1.36, 2.12, 11.81], [-10.68, 4.85, 11.81], [-1.34, 3.83, 12.77], [-0.0, 1.1, 12.77], [-0.0, 2.83, 13.75], [-1.34, 0.1, 13.75], [-4.01, 0.79, 14.13], [-2.68, 3.52, 14.13], [-4.01, 2.52, 15.11], [-2.68, 5.25, 15.11], [-2.68, 1.52, 16.08], [-4.01, 4.25, 16.08], [-1.34, 4.94, 16.47], [-0.0, 2.21, 16.47], [-1.34, 1.21, 17.44], [0.0, 3.94, 17.44], [-0.0, 0.21, 18.41], [-1.34, 2.94, 18.41], [-4.01, 3.62, 18.8], [-2.68, 0.9, 18.8], [-4.01, 5.35, 19.77], [-2.68, 2.62, 19.77], [-2.58, 4.37, 20.65], [-4.05, 1.62, 20.76], [-1.38, 2.26, 21.18], [-0.0, 4.99, 21.15], [-1.37, 3.99, 22.08], [-10.69, 1.25, 22.05], [-0.19, 2.86, 23.22], [-1.07, 0.16, 23.27], [-3.93, 1.08, 23.48], [-2.9, 3.95, 23.15], [-3.78, 2.85, 24.33], [-2.56, 0.24, 24.39], [-2.52, 1.82, 25.39], [-2.96, 4.42, 25.56], [-6.62, 4.95, 7.19], [-5.43, 2.22, 7.19], [-6.48, 1.0, 8.18], [-5.57, 3.73, 8.18], [-5.29, 0.15, 9.17], [-6.76, 2.88, 9.17], [-9.37, 3.52, 9.44], [-8.03, 0.79, 9.43], [-9.29, 5.18, 10.46], [-8.11, 2.45, 10.46], [-8.02, 4.19, 11.43], [-9.38, 1.46, 11.43], [-6.72, 2.12, 11.81], [-5.33, 4.85, 11.81], [-6.69, 3.83, 12.77], [-5.35, 1.1, 12.77], [-5.35, 2.83, 13.75], [-6.69, 0.1, 13.75], [-9.37, 0.79, 14.13], [-8.03, 3.52, 14.13], [-9.37, 2.52, 15.11], [-8.03, 5.25, 15.11], [-8.03, 1.52, 16.08], [-9.37, 4.25, 16.08], [-6.69, 4.94, 16.47], [-5.35, 2.21, 16.47], [-6.69, 1.21, 17.44], [-5.35, 3.94, 17.44], [-5.35, 0.21, 18.41], [-6.69, 2.94, 18.41], [-9.37, 3.62, 18.8], [-8.03, 0.9, 18.8], [-9.37, 5.35, 19.77], [-8.03, 2.62, 19.77], [-8.02, 4.34, 20.77], [-9.46, 1.64, 20.67], [-6.74, 2.25, 21.2], [-5.33, 5.01, 21.19], [-6.63, 4.06, 22.15], [-5.42, 1.32, 22.15], [-5.38, 3.0, 23.13], [-6.63, 0.21, 23.24], [-9.16, 1.0, 23.17], [-8.05, 3.65, 23.48], [-9.4, 2.76, 24.31], [-8.34, 5.41, 24.43], [-9.0, 1.42, 25.59], [-9.63, 4.32, 25.23], [-4.96, 4.69, 46.57], [-6.4, 3.02, 46.35], [-10.02, 0.48, 44.7], [-3.17, 4.05, 44.93], [-5.58, 1.01, 45.02], [-8.12, 4.13, 45.09], [-6.8, 5.23, 43.53], [-9.32, 2.61, 43.69], [-3.96, 2.09, 43.69], [-1.34, 5.06, 43.48], [-5.37, 3.67, 42.17], [-8.14, 1.13, 42.03], [-0.0, 3.67, 42.15], [-2.68, 0.98, 42.13], [-1.35, 2.34, 40.85], [-4.03, 5.21, 40.67], [-9.37, 4.93, 40.67], [-6.7, 2.34, 40.48], [-0.03, 0.97, 39.2], [-2.67, 3.71, 39.2], [-5.35, 0.97, 39.2], [-8.06, 3.7, 39.2], [-6.7, 5.07, 37.92], [-9.39, 2.48, 37.74], [-4.02, 2.2, 37.74], [-1.35, 5.07, 37.55], [-5.39, 3.7, 36.27], [-8.02, 0.98, 36.27], [-10.7, 3.7, 36.27], [-2.7, 0.97, 36.27], [-1.35, 2.34, 34.99], [-4.03, 5.21, 34.8], [-9.37, 4.93, 34.81], [-6.7, 2.34, 34.62], [-0.03, 0.97, 33.34], [-2.67, 3.71, 33.34], [-5.35, 0.97, 33.34], [-8.06, 3.7, 33.34], [-6.7, 5.07, 32.06], [-9.39, 2.48, 31.87], [-4.02, 2.2, 31.87], [-1.39, 5.08, 31.65], [-5.21, 3.84, 30.42], [-8.19, 0.82, 30.57], [-0.07, 3.71, 30.36], [-2.67, 1.01, 30.3], [-1.25, 2.31, 28.93], [-3.87, 5.22, 28.73], [-9.43, 4.94, 28.96], [-6.71, 2.21, 29.3], [-9.93, 1.32, 27.36], [-2.87, 3.32, 27.16], [-5.64, 0.94, 27.75], [-8.2, 3.32, 27.9], [-6.7, 4.49, 26.53], [-5.33, 2.8, 26.28]], "relaxed_positions_A": [[-1.26, 4.95, 7.19], [-0.08, 2.22, 7.19], [-1.13, 1.0, 8.18], [-0.22, 3.73, 8.18], [-10.64, 0.15, 9.17], [-1.41, 2.88, 9.17], [-4.02, 3.52, 9.44], [-2.67, 0.79, 9.43], [-3.93, 5.18, 10.46], [-2.76, 2.45, 10.46], [-2.67, 4.19, 11.43], [-4.03, 1.46, 11.43], [-1.36, 2.12, 11.81], [-10.68, 4.85, 11.81], [-1.34, 3.83, 12.77], [0.0, 1.1, 12.77], [0.0, 2.83, 13.75], [-1.34, 0.1, 13.75], [-4.01, 0.79, 14.13], [-2.68, 3.52, 14.13], [-4.01, 2.52, 15.11], [-2.68, 5.25, 15.11], [-2.68, 1.52, 16.08], [-4.01, 4.25, 16.08], [-1.34, 4.94, 16.47], [0.0, 2.21, 16.47], [-1.34, 1.21, 17.44], [0.0, 3.94, 17.44], [0.0, 0.21, 18.41], [-1.34, 2.94, 18.41], [-4.01, 3.62, 18.8], [-2.68, 0.9, 18.8], [-4.01, 5.35, 19.77], [-2.68, 2.62, 19.77], [-2.6, 4.38, 20.66], [-4.03, 1.62, 20.76], [-1.37, 2.27, 21.16], [-0.0, 5.0, 21.13], [-1.37, 4.0, 22.08], [-10.69, 1.26, 22.05], [-0.18, 2.88, 23.2], [-1.09, 0.18, 23.24], [-3.97, 1.05, 23.5], [-2.86, 3.9, 23.17], [-3.78, 2.83, 24.37], [-2.59, 0.23, 24.38], [-2.5, 1.8, 25.36], [-3.01, 4.41, 25.57], [-6.62, 4.95, 7.19], [-5.43, 2.22, 7.19], [-6.48, 1.0, 8.18], [-5.57, 3.73, 8.18], [-5.29, 0.15, 9.17], [-6.76, 2.88, 9.17], [-9.37, 3.52, 9.44], [-8.03, 0.79, 9.43], [-9.29, 5.18, 10.46], [-8.11, 2.45, 10.46], [-8.02, 4.19, 11.43], [-9.38, 1.46, 11.43], [-6.72, 2.12, 11.81], [-5.33, 4.85, 11.81], [-6.69, 3.83, 12.77], [-5.35, 1.1, 12.77], [-5.35, 2.83, 13.75], [-6.69, 0.1, 13.75], [-9.37, 0.79, 14.13], [-8.03, 3.52, 14.13], [-9.37, 2.52, 15.11], [-8.03, 5.25, 15.11], [-8.03, 1.52, 16.08], [-9.37, 4.25, 16.08], [-6.69, 4.94, 16.47], [-5.35, 2.21, 16.47], [-6.69, 1.21, 17.44], [-5.35, 3.94, 17.44], [-5.35, 0.21, 18.41], [-6.69, 2.94, 18.41], [-9.37, 3.62, 18.8], [-8.03, 0.9, 18.8], [-9.37, 5.35, 19.77], [-8.03, 2.62, 19.77], [-8.02, 4.35, 20.76], [-9.44, 1.65, 20.66], [-6.74, 2.26, 21.18], [-5.33, 5.02, 21.16], [-6.63, 4.07, 22.14], [-5.42, 1.32, 22.15], [-5.37, 3.01, 23.11], [-6.64, 0.23, 23.21], [-9.17, 1.0, 23.18], [-8.03, 3.64, 23.49], [-9.38, 2.74, 24.3], [-8.34, 5.39, 24.46], [-8.99, 1.41, 25.59], [-9.64, 4.31, 25.22], [-4.97, 4.74, 46.58], [-6.41, 3.07, 46.36], [-10.02, 0.53, 44.72], [-3.18, 4.09, 44.94], [-5.58, 1.06, 45.04], [-8.13, 4.18, 45.11], [-6.81, 5.28, 43.55], [-9.33, 2.66, 43.71], [-3.97, 2.14, 43.71], [-1.34, 5.11, 43.5], [-5.38, 3.71, 42.18], [-8.14, 1.18, 42.05], [-0.01, 3.72, 42.17], [-2.69, 1.02, 42.15], [-1.36, 2.39, 40.87], [-4.04, 5.26, 40.68], [-9.38, 4.97, 40.68], [-6.71, 2.39, 40.5], [-0.04, 1.02, 39.22], [-2.67, 3.76, 39.22], [-5.36, 1.02, 39.22], [-8.06, 3.75, 39.21], [-6.71, 5.12, 37.94], [-9.39, 2.53, 37.75], [-4.03, 2.24, 37.75], [-1.35, 5.12, 37.56], [-5.39, 3.75, 36.29], [-8.03, 1.03, 36.29], [-10.71, 3.75, 36.29], [-2.71, 1.02, 36.28], [-1.36, 2.39, 35.01], [-4.04, 5.26, 34.82], [-9.38, 4.97, 34.82], [-6.71, 2.39, 34.63], [-0.04, 1.02, 33.36], [-2.67, 3.76, 33.36], [-5.36, 1.02, 33.35], [-8.06, 3.75, 33.35], [-6.71, 5.12, 32.07], [-9.39, 2.53, 31.89], [-4.03, 2.24, 31.89], [-1.4, 5.12, 31.67], [-5.22, 3.89, 30.44], [-8.19, 0.87, 30.59], [-0.07, 3.75, 30.38], [-2.67, 1.05, 30.33], [-1.27, 2.34, 28.95], [-3.89, 5.27, 28.77], [-9.43, 4.98, 28.98], [-6.71, 2.28, 29.29], [-9.96, 1.35, 27.36], [-2.92, 3.4, 27.23], [-5.65, 0.96, 27.77], [-8.25, 3.32, 27.9], [-6.71, 4.54, 26.54], [-5.37, 2.82, 26.26]], "largest_force_eV_per_A": 0.035}, "notes_on_the_results": {"known_limit": "Our DFT code often warns that a k-mesh, which is shifted off Γ, lacks the crystal's symmetry. For 107 bulk crystals with that warning, the HSE06 gaps were within 0.1 eV of VASP's. Its effect on the slabs is untested. ", "warnings": ["MgGeP₂'s bare levels, and so the dipole, are those of its partly filled plane, and may be far from a real surface's. So may the line-up, where the crystals hardly bond.", "The joined cell has rearranged, moving an atom of P in MgGeP₂ by 1.5 Å, and another search could end elsewhere."]}, "run_times": ["structure search with the learned potential PET-MAD and D3 (152 atoms): 511 s on 16 vCPUs (AMD EPYC).", "r²SCAN+rVV10 potentials and edges of a bulk crystal in our DFT code, 2 runs (6 to 8 atoms): 5 to 7 s each on 16 vCPUs (AMD EPYC, Intel Xeon).", "HSE06 band edges of a bulk crystal in our DFT code, 2 runs (6 to 8 atoms): 8 to 10 s each on 16 vCPUs (AMD EPYC).", "r²SCAN+rVV10 relaxation of a slab in our DFT code, 5 runs (56 to 152 atoms): 57 to 397 s each on 16 vCPUs (AMD EPYC, Intel Xeon).", "r²SCAN+rVV10 single point of a slab in our DFT code, 5 runs (56 to 152 atoms): 18 to 372 s each on 16 vCPUs (AMD EPYC, Intel Xeon)."]}